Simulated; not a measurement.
{"formula": "Ti4CrSi3", "space_group": "I4/mcm", "property": "altermagnetism and spin splitting", "method": {"name": "r²SCAN", "program": "dft", "known_error": "Its classing of a given order agreed with a second analysis for all 137 antiferromagnets in our tests, so it is as sure as the calculated order and structure."}, "notes": ["The remaining notes are on the crystal's structure and ground state.", "r²SCAN can give a metal moments that are too large, or that the real one lacks, and can choose the wrong order."], "structure": {"cell": {"a": 9.771, "c": 4.873}, "sites": [["Ti", "16k", 0.0811, 0.2197, 0], ["Cr", "4b", 0, 0.5, 0.25], ["Si", "4a", 0, 0, 0.25], ["Si", "8h", 0.1554, 0.6554, 0]], "relaxed_in": "r²SCAN", "starting_structure": "a guess, made by putting other elements into another crystal's structure, and relaxing or resizing it with learned potentials"}, "values": {"is_altermagnet": false, "largest_spin_moment_within_a_sphere_μB": 2.05}, "ground_state": {"method": "r²SCAN", "program": "dft", "energy_above_hull_meV_per_atom": 0, "magnetic_order": "antiferromagnetic"}, "notes_on_the_results": {"notes": ["In the calculated order, spins are opposed in all of the Cr–Cr pairs at 2.44 Å. The real crystal's pattern can be another.", "It isn't an altermagnet, since a translation takes one spin's atoms to the other's, which makes the two spins' bands the same at every k-point. None of the orders that were searched is one."]}}